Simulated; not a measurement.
{"material": "One layer of GaS on one polar layer of α-In₂Se₃-type Ga₂Te₃, in both of its polarities", "series": ["One layer of a semiconductor on one of α-In₂Se₃-type Ga₂Te₃: the semiconductor, and with it the polar layer's strain changes", "One layer of GaS on one polar layer: the polar layer, and with it that layer's strain changes"], "method": "Plane-wave PAW DFT in VASP, with static nuclei and a dipole correction, for a free-standing stack. It's relaxed in r²SCAN+rVV10 at 480 eV and 6×6 k-points, and again in each of rev-vdW-DF2 and optB86b-vdW, on that method's own lattice. The cell has 2×2 of the semiconductor, on its own lattice, over √3×√3 of the polar layer, which is strained to fit it. Their lattices are 30° apart. HSE06-D3(BJ) gives single points on the r²SCAN+rVV10 structures, at 350 eV and 3×3 k-points. Levels are generalised Kohn–Sham ones, on the mesh and the lines of symmetry, or for HSE06 on its mesh and at the main method's edges and valleys. Spin–orbit coupling is left out unless it's named, and starts with spin were tried in r²SCAN+rVV10. Each layer's type of structure is assumed, and it may never have been made in that form. In each polarity, every registry in which the layers share a threefold axis was roughly relaxed in rev-vdW-DF2, with the semiconductor as it is and turned by 60°, and all methods take the lowest. No lower symmetry was tried. Where the gap is small in rev-vdW-DF2, rev-vdW-DF2 with spin–orbit coupling and optB86b-vdW, the levels, the step and any moved electrons are from a single point with a smearing of 0.01 eV, in place of 0.05. The FFT grids are set by hand, so that compared runs share them, and VASP warns wherever one is under its accurate size.", "definitions": "The binding energy is against the layers alone on the same lattice, per area of one interface, and a spacing is between the facing planes of atoms. The potential's step is the electrostatic potential in the vacuum above less that below, and so is positive where the dipole points up. An electron's vacuum level is that much higher below than above. The polarisation is the dipole per area, which is ε₀ times the step. The moved electrons are those that cross the middle of a gap as the layers are put together. A layer's edge is its highest filled or lowest empty state that lies mostly on its atoms, and is null if under 70% of that state does, if it may be a nearly free state, if the filled and empty bands cross, or if none was among the calculated bands.", "known_errors": ["These junctions weren't checked against measurements. The polar layer's strain moves its band edges, and a real junction would have a moiré in its place.", "These methods' gaps, HSE06's included, are usually under a free layer's quasiparticle gap, so they can close the gap, and move charge across it, where a real junction wouldn't."], "doubts": ["Some of these results are doubtful; see the notes after them."], "layers_from_the_bottom": [{"layer": "α-In₂Se₃-type Ga₂Te₃", "structure": "of α-In₂Se₃'s type", "r²SCAN+rVV10": {"own_lattice_constant_A": 4.093, "strain_percent": 0.89, "size_of_its_own_step_V": 0.858}}, {"layer": "GaS", "structure": "of GaSe's type", "r²SCAN+rVV10": {"own_lattice_constant_A": 3.576, "strain_percent": 0.0, "size_of_its_own_step_V": 0.0}}], "polarities": {"its dipole towards the semiconductor, which lies on its fourfold side": {"rev-vdW-DF2's_rough_energy_in_each_registry_meV_per_A2": [0.0, 0.01, 0.04], "binding_energy_meV_per_A2": {"r²SCAN+rVV10": 12.11}, "spacing_A": {"r²SCAN+rVV10": 3.67, "rev-vdW-DF2": 3.59, "optB86b-vdW": 3.58}, "potential's_step_V": {"r²SCAN+rVV10": 0.855, "rev-vdW-DF2": 0.686, "optB86b-vdW": 0.706, "HSE06-D3(BJ)": 0.899}, "electrons_moved_up_to_the_semiconductor_1e12_per_cm2": {"r²SCAN+rVV10": [0.23]}, "gap_eV": {"r²SCAN+rVV10": 0.46, "HSE06": 0.795}, "valence_and_conduction_edges_against_the_vacuum_above_eV": {"r²SCAN+rVV10": [-4.603, -4.142], "HSE06": [-4.733, -3.938]}, "their_places_in_the_common_cell's_folded_zone": {"r²SCAN+rVV10": ["0.47 of the way from Γ to K, with 100% and 0% on the layers from the bottom", "M, with 100% and 0% on the layers from the bottom"], "rev-vdW-DF2 with spin–orbit coupling": ["Γ, with 100% and 0% on the layers from the bottom", "0.13 of the way from M to K, with 100% and 0% on the layers from the bottom"], "HSE06": ["0.47 of the way from Γ to K, with 100% and 0% on the layers from the bottom", "M, with 100% and 0% on the layers from the bottom"]}, "alignment": {"r²SCAN+rVV10": "straddling, with the valence edge on the polar layer and the conduction edge on the polar layer", "rev-vdW-DF2": "straddling, with the valence edge on the polar layer and the conduction edge on the polar layer", "rev-vdW-DF2 with spin–orbit coupling": "straddling, with the valence edge on the polar layer and the conduction edge on the polar layer", "optB86b-vdW": "straddling, with the valence edge on the polar layer and the conduction edge on the polar layer", "HSE06": "straddling, with the valence edge on the polar layer and the conduction edge on the polar layer"}, "semiconductor's_valence_and_conduction_edges_over_the_polar_layer's_eV": {"r²SCAN+rVV10": [null, null], "rev-vdW-DF2": [null, 0.481], "rev-vdW-DF2 with spin–orbit coupling": [null, 0.462], "optB86b-vdW": [null, 0.46], "HSE06": [null, 0.369]}, "semiconductor's_edges_against_the_vacuum_below_the_polar_layer_eV": {"r²SCAN+rVV10": [null, null], "rev-vdW-DF2": [null, -4.659], "rev-vdW-DF2 with spin–orbit coupling": [null, -4.632], "optB86b-vdW": [null, -4.627], "HSE06": [null, -4.468]}}, "its dipole away from the semiconductor, which lies on its sixfold side": {"rev-vdW-DF2's_rough_energy_in_each_registry_meV_per_A2": [0.0, 0.0, 0.0], "binding_energy_meV_per_A2": {"r²SCAN+rVV10": 12.69}, "spacing_A": {"r²SCAN+rVV10": 3.63, "rev-vdW-DF2": 3.51, "optB86b-vdW": 3.51}, "potential's_step_V": {"r²SCAN+rVV10": -0.809, "rev-vdW-DF2": -0.666, "optB86b-vdW": -0.676, "HSE06-D3(BJ)": -0.83}, "electrons_moved_up_to_the_semiconductor_1e12_per_cm2": {"r²SCAN+rVV10": [-0.73]}, "gap_eV": {"r²SCAN+rVV10": 0.454, "HSE06": 0.795}, "valence_and_conduction_edges_against_the_vacuum_above_eV": {"r²SCAN+rVV10": [-5.42, -4.966], "HSE06": [-5.591, -4.796]}, "their_places_in_the_common_cell's_folded_zone": {"r²SCAN+rVV10": ["0.47 of the way from Γ to K, with 100% and 0% on the layers from the bottom", "M, with 99% and 1% on the layers from the bottom"], "rev-vdW-DF2 with spin–orbit coupling": ["Γ, with 100% and 0% on the layers from the bottom", "0.13 of the way from M to K, with 99% and 1% on the layers from the bottom"], "HSE06": ["0.47 of the way from Γ to K, with 100% and 0% on the layers from the bottom", "M, with 99% and 1% on the layers from the bottom"]}, "alignment": {"r²SCAN+rVV10": "straddling, with the valence edge on the polar layer and the conduction edge on the polar layer", "rev-vdW-DF2": "straddling, with the valence edge on the polar layer and the conduction edge on the polar layer", "rev-vdW-DF2 with spin–orbit coupling": "straddling, with the valence edge on the polar layer and the conduction edge on the polar layer", "optB86b-vdW": "straddling, with the valence edge on the polar layer and the conduction edge on the polar layer", "HSE06": "straddling, with the valence edge on the polar layer and the conduction edge on the polar layer"}, "semiconductor's_valence_and_conduction_edges_over_the_polar_layer's_eV": {"r²SCAN+rVV10": [null, 1.252], "rev-vdW-DF2": [null, 1.165], "rev-vdW-DF2 with spin–orbit coupling": [null, 1.114], "optB86b-vdW": [null, 1.161], "HSE06": [null, 1.253]}, "semiconductor's_edges_against_the_vacuum_below_the_polar_layer_eV": {"r²SCAN+rVV10": [null, -2.905], "rev-vdW-DF2": [null, -3.281], "rev-vdW-DF2 with spin–orbit coupling": [null, -3.309], "optB86b-vdW": [null, -3.219], "HSE06": [null, -2.712]}}}, "changes_as_the_dipole_turns_towards_the_semiconductor": {"energy_meV_per_A2": {"r²SCAN+rVV10": 0.58, "rev-vdW-DF2": 0.69, "optB86b-vdW": 0.61, "HSE06-D3(BJ)": 0.74}, "methods_agree_on_the_lower_polarity": "yes", "potential's_step_V": {"r²SCAN+rVV10": 1.664, "rev-vdW-DF2": 1.352, "optB86b-vdW": 1.382, "HSE06-D3(BJ)": 1.729}, "mean_electrostatic_potential_at_the_semiconductor's_atoms_over_the_polar_layer's_V": {"r²SCAN+rVV10": 0.811, "rev-vdW-DF2": 0.647, "rev-vdW-DF2 with spin–orbit coupling": 0.626, "optB86b-vdW": 0.664, "HSE06": 0.851}, "semiconductor's_conduction_edge_over_the_polar_layer's_eV": {"rev-vdW-DF2": -0.685, "rev-vdW-DF2 with spin–orbit coupling": -0.652, "optB86b-vdW": -0.702, "HSE06": -0.884, "methods_agree_on_the_sign": "yes"}}, "r²SCAN+rVV10_structure_with_the_dipole_towards_the_semiconductor": {"cell_A": [[6.1944, -3.5764, 0.0], [6.1944, 3.5764, 0.0], [0.0, 0.0, 29.0]], "fractional_positions": {"Te": "0.6670 0.9997 0.2390; 0.0000 0.0000 0.3455; 0.6646 0.0020 0.4754; 0.9997 0.3333 0.2390; 0.3333 0.3333 0.3448; 0.0020 0.3334 0.4754; 0.3333 0.6670 0.2390; 0.6667 0.6667 0.3454; 0.3334 0.6646 0.4754", "Ga": "0.3333 0.0001 0.2863; 0.0000 0.0000 0.4334; 0.6666 0.3333 0.2863; 0.3333 0.3333 0.4326; 0.0001 0.6666 0.2863; 0.6667 0.6667 0.4334; 0.0000 0.0000 0.6399; 0.0000 0.0000 0.7239; 0.0010 0.4979 0.6396; 0.0006 0.4988 0.7237; 0.5011 0.0010 0.6396; 0.5006 0.0006 0.7237; 0.4979 0.5011 0.6396; 0.4988 0.5006 0.7237", "S": "0.8355 0.8312 0.6028; 0.8340 0.8324 0.7608; 0.8312 0.3333 0.6028; 0.8324 0.3336 0.7608; 0.3333 0.8355 0.6028; 0.3336 0.8340 0.7608; 0.3333 0.3333 0.6019; 0.3333 0.3333 0.7611"}}, "notes_on_the_results": {"doubts": ["In rev-vdW-DF2 with spin–orbit coupling the gap with the dipole away from the semiconductor is under 0.15 eV, or closed (bands that overlap can show as a negative gap, or as a small positive one). So small a gap is rough, since the k-mesh and the smearing can move it by a few hundredths of an eV or more."]}, "run_times": ["r²SCAN+rVV10 relaxation in VASP, 5 runs (4 to 5 atoms): 258 to 634 s each on 8 vCPUs (AMD EPYC, Intel Xeon).", "rev-vdW-DF2 relaxation in VASP, 3 runs (4 to 5 atoms): 154 to 265 s each on 8 vCPUs (AMD EPYC, Intel Xeon).", "rev-vdW-DF2 relaxation in VASP, 8 runs (31 atoms): 439 to 4,231 s each on 32 vCPUs (AMD EPYC, Intel Xeon).", "r²SCAN+rVV10 relaxation in VASP, 2 runs (31 atoms): 1,333 to 2,130 s each on 32 vCPUs (AMD EPYC).", "r²SCAN+rVV10 single point and bands in VASP, 2 runs (31 atoms): 1,447 to 1,940 s each on 32 vCPUs (AMD EPYC).", "r²SCAN+rVV10 single points in VASP (16 atoms): 764 s on 16 vCPUs (AMD EPYC).", "rev-vdW-DF2 single point and bands in VASP, 4 runs (31 atoms): 1,184 to 1,536 s each on 32 vCPUs (AMD EPYC).", "rev-vdW-DF2 single point and bands with spin–orbit coupling in VASP, 4 runs (31 atoms): 3,298 to 8,100 s each on 32 vCPUs (AMD EPYC).", "rev-vdW-DF2 single points in VASP (16 atoms): 325 s on 16 vCPUs (AMD EPYC).", "optB86b-vdW relaxation in VASP, 3 runs (4 to 5 atoms): 99 to 337 s each on 8 vCPUs (AMD EPYC).", "optB86b-vdW relaxation in VASP, 3 runs (31 atoms): 552 to 2,234 s each on 32 vCPUs (AMD EPYC).", "optB86b-vdW single point and bands in VASP, 4 runs (31 atoms): 1,452 to 2,835 s each on 32 vCPUs (AMD EPYC).", "optB86b-vdW single points in VASP (16 atoms): 296 s on 16 vCPUs (AMD EPYC).", "r²SCAN+rVV10 single points with spin in VASP, 2 runs (31 atoms): 2,499 to 2,634 s each on 32 vCPUs (AMD EPYC).", "r²SCAN+rVV10 single points of the layers, together and alone, in VASP, 2 runs (31 atoms): 946 to 2,899 s each on 32 vCPUs (AMD EPYC, Intel Xeon).", "HSE06-D3(BJ) single point in VASP, 2 runs (31 atoms): 2,540 to 3,551 s each on 32 vCPUs (AMD EPYC)."]}